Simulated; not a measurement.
{"reaction": "IrCl3 + SiH4 → IrH(SiH3)Cl3", "what": "Oxidative addition in the gas: the metal inserts into the Si–H bond of SiH4.", "about": "One reaction of two uncharged molecules in the gas. The first is a precursor for atomic layer or chemical vapour deposition, a fragment of one or the product of its earlier exchanges, and the other a co-reactant, etchant, by-product or radical that it may meet. Such reactions run where doses overlap, and are only analogues of those on a surface. The reaction was listed by rule, so the same pair may react faster in another way, and its molecules may never have been made. Each is taken as a monomer, though some, such as BH3 and many of Al's, dimerise. Formulas show which atoms are joined, and no multiple bonds.", "method": {"program": "PySCF 2.15.1, in Gaussian basis sets with density fitting. Elements beyond Kr have scalar-relativistic core potentials, and lighter ones no relativity.", "search": "The learned potential OrbMol-v2 searched each molecule's shapes, conformers and spins. It sought the path from random guesses with the bonds half made, and by drawing the free molecules together, and followed each saddle down on both sides. Isomers of one complex are taken to interconvert freely.", "structures": "The lowest few forms of each molecule and the lowest path's saddles were relaxed in ωB97X-D3(BJ), in def2-TZVP with def2-SVP on C and H. So were that path's intermediates, and the reactants' complex and the deepest one where the potential binds them by over 34 kJ/mol, in one whole spin. That functional also gave the harmonic vibrations (by finite differences), the dipoles, the Mayer bond orders and the Hirshfeld charges, whose free atoms are spherical, spin-restricted Hartree–Fock ones.", "energies": "Single points on those structures in def2-TZVPD, with no counterpoise correction. ωB97M-V is the main method, and each molecule has the spin that is lowest in it. Open shells are unrestricted, and so is a singlet saddle, pair's complex or molecule with a partly filled d shell, where ωB97X-D3(BJ) finds that lower. Those states were tested for stability only in that functional, from which the others start. The d⁰ molecules of Cr, Ru and Os were tested too, unless a doubt says otherwise, but are taken as open shells only where all four functionals prefer that by 8 kJ/mol or more, since exact exchange favours it. Other singlet molecules are restricted and untested. r²SCAN has no exact exchange, and usually puts barriers too low. Spin–orbit coupling is left out, but for the levels of free O, OH and halogen atoms, which are from separate first-order PBE0 runs in our DFT code.", "CCSD(T)": "On restricted Hartree–Fock orbitals with a frozen core, in def2-TZVPP, plus MP2's change on going to def2-QZVPP. It isn't extrapolated to a complete basis. Transition metals' outer s and p shells, and the d shells of Ga to Br and In to I, are correlated in these valence bases with no counterpoise correction, which overbinds their saddles and complexes (by up to 26 kJ/mol, or 39%, in a few tests in MP2).", "thermal_terms": "Ideal gases at 1 bar, of rigid rotors with unscaled harmonic vibrations, each in one conformer. The entropy of modes under about 100 cm⁻¹ is damped by Grimme's formula. All the methods share these terms.", "rates": "Transition-state theory from the free reactants over each saddle, with Eckart's tunnelling. That is in series with their meeting, as hard spheres 5 Å across, and with the products' parting, by detailed balance with such a meeting (or for a single product, with its falling apart at kT/h). They're forward rates, in the limit of high pressure, with any complex in a steady state. An error of 10 kJ/mol changes one eightfold at 300 °C. The shared entropies' error can be tenfold too, and isn't in the spread."}, "known_errors": ["Against measurements on small molecules, ωB97M-V missed three of our five marks. Its reaction enthalpies are off by 7 kJ/mol on average (8%) in 27 cases with no transition metal, which passed, and by 20 (24%) in 14 with one, which missed. Its 16 rates of abstraction are off threefold on average, which passed. Its 12 other rates are off twentyfold, and their changes between like cases by 106%, which missed. The worst are its only two of transition metals: Ti(NMe2)4 with NH3 is ten million times too slow, for no known reason, and Fe(CO)4 with H2, which changes spin, 20,000 times too fast. Its 20 activation energies are off by 7 kJ/mol (42%), which missed. In that order CCSD(T), which lacks that Ti case, is off by 6%, 16%, elevenfold, eightfold and 21%. Four more cases have no calculated rate. Nearly all the rates are of silanes and germanes, and none is of Mo, W, Ru, Rh or Ir, nor of an exchange between centres, a silylation, an addition to an oxo or a transfer of O.", "In 47 random cases with a rate, most of them small, a separate search from other random starts gave one over ten times higher in 1 (2%), by 300,000 times, and over ten times lower in 2.", "DFT refines only the potential's lowest saddle for a stage, unless that fails. "], "molecules": {"IrCl3": {"spin": "triplet", "other_spins_over_it_kJ_mol": {"singlet": {"ωB97M-V": 14.1, "PW6B95-D3(BJ)": 18.3, "PBE0-D3(BJ)": 24.4, "r²SCAN-D4": 32.8}}, "charges_e": ["Ir +0.28"], "dipole_D": 1.08, "symmetry_number": 2}, "SiH4": {"spin": "singlet", "reacting_bonds": ["Si–H 1.48 Å, order 0.96"], "charges_e": ["Si +0.29"], "dipole_D": 0.0, "symmetry_number": 12}, "IrH(SiH3)Cl3": {"spin": "singlet", "other_spins_over_it_kJ_mol": {"triplet": {"ωB97M-V": 16.5, "PW6B95-D3(BJ)": 2.3, "PBE0-D3(BJ)": -5.1, "r²SCAN-D4": -24.1}}, "reacting_bonds": ["Ir–Si 2.40 Å, order 0.77", "Ir–H 1.53 Å, order 0.81"], "charges_e": ["Ir +0.28"], "dipole_D": 2.3, "symmetry_number": 1}}, "the_parted_bond_in_the_product": "Si–H 2.15 Å, order 0.12", "reaction_enthalpy_at_298_K_kJ_mol": {"ωB97M-V": -113.7, "PW6B95-D3(BJ)": -106.1, "PBE0-D3(BJ)": -111.3, "r²SCAN-D4": -100.8, "CCSD(T)": -116.8, "range": "16.0 kJ/mol, 15% of their mean size", "signs": "agree"}, "of_which_zero_point_kJ_mol": 10.3, "reaction_entropy_at_298_K_J_mol_K": -148.7, "ωB97M-V_reaction_free_energy_at_1_bar_kJ_mol": {"100 °C": -58.0, "200 °C": -43.0, "300 °C": -28.3, "400 °C": -13.7}, "paths": [{"whole_spin": "singlet", "tries": 192, "path": "The lowest found. A lower one may exist.", "stages": [{"saddle_between": "the reactants' complex and an intermediate with both the old and the new bonds, by descents in DFT", "imaginary_mode_cm-1": "90i", "enthalpy_over_the_free_reactants_at_298_K_kJ_mol": {"ωB97M-V": 26.0, "PW6B95-D3(BJ)": 20.3, "PBE0-D3(BJ)": 20.3, "r²SCAN-D4": 20.0, "range": "6.0 kJ/mol, 28% of their mean size", "signs": "agree"}, "of_which_zero_point_kJ_mol": 2.1, "entropy_at_298_K_J_mol_K": -132.6, "parting": ["Si–H 1.48 Å, order 0.94"], "forming": ["Ir–Si 3.52 Å, order 0.07", "Ir–H 3.33 Å, order 0.00"], "charge_on_the_first_reactants_atoms_e": 0.06, "structure_Å": "Ir 0.00 0.00 0.00; Cl -0.84 -1.00 1.71; Cl 1.81 1.15 0.22; Cl -0.95 -0.13 -1.93; Si 1.97 -2.82 -0.77; H 2.32 -2.33 0.59; H 0.53 -3.19 -0.81; H 2.78 -4.02 -1.08; H 2.25 -1.77 -1.78"}, {"saddle_between": "an intermediate with both the old and the new bonds and the product, by descents in DFT", "imaginary_mode_cm-1": "63i", "enthalpy_over_the_free_reactants_at_298_K_kJ_mol": {"ωB97M-V": -86.0, "PW6B95-D3(BJ)": -87.0, "PBE0-D3(BJ)": -95.6, "r²SCAN-D4": -97.5, "CCSD(T)": -98.5, "range": "12.5 kJ/mol, 13% of their mean size", "signs": "agree"}, "of_which_zero_point_kJ_mol": 8.8, "entropy_at_298_K_J_mol_K": -155.3, "parting": ["Si–H 1.90 Å, order 0.27"], "forming": ["Ir–Si 2.36 Å, order 0.85", "Ir–H 1.60 Å, order 0.60"], "charge_on_the_first_reactants_atoms_e": -0.12, "structure_Å": "Ir 0.00 0.00 0.00; Cl 0.83 2.10 0.04; Cl -2.09 0.64 -0.40; Cl 1.28 -1.40 -1.12; Si -0.20 -1.41 1.87; H -0.83 -1.36 0.09; H -1.34 -0.91 2.66; H 1.10 -1.11 2.53; H -0.30 -2.88 1.67"}]}, {"whole_spin": "triplet", "tries": 64, "path": "The lowest found. A lower one may exist.", "stages": [{"no_barrier": "On the potential the free reactants can fall together into the product with no barrier. ωB97X-D3(BJ) single points at 22 places on that approach, from +2 to -123 kJ/mol over those molecules in their lowest spins, show none over 4 kJ/mol, though one between two of them wouldn't show, and that functional and basis tend to bind more than ωB97M-V does."}], "lowest_complexes_found": [{"what": "the reactants' complex", "enthalpy_over_the_free_reactants_at_298_K_kJ_mol": {"ωB97M-V": -3.8, "PBE0-D3(BJ)": -5.0, "r²SCAN-D4": -4.1, "range": "1.2 kJ/mol, of values near zero", "signs": "agree"}, "entropy_at_298_K_J_mol_K": -104.5, "parting": ["Si–H 1.49 Å, order 0.93"], "forming": ["Ir–Si 3.56 Å, order 0.07", "Ir–H 3.22 Å, order 0.00"], "charge_on_the_first_reactants_atoms_e": 0.05, "spin_on_them": 2.0}]}], "rates": {"whole_spin": "triplet", "no_saddle": "The methods enter only by the reaction's free energy, so their agreement says nothing of the rate's error.", "°C": [100, 200, 300, 400], "log10_rate_constant_cm3_per_molecule_and_s": {"hard spheres": [-9.4, -9.3, -9.3, -9.3]}, "ωB97M-V_log10_chance_per_collision": [0.0, 0.0, 0.0, 0.0], "ωB97M-V_limited_at_300_°C_by": "the reactants' meeting, so this is only a ceiling, and the need to line up can make the real rate far lower"}, "doubts": ["A single product has to lose its energy in collisions, so at a reactor's low pressure the rate can be far lower, or the product may fall apart in another way.", "An open 5d shell has strong spin–orbit coupling, which is left out, and can move these energies by tens of kJ/mol.", "Some of these results are doubtful; see the notes after them."], "notes_on_the_results": {"doubts": ["IrH(SiH3)Cl3 is lower as a triplet in PBE0-D3(BJ) (5 kJ/mol) and r²SCAN-D4 (24 kJ/mol), but every method's values are for the singlet.", "In ωB97X-D3(BJ) IrH(SiH3)Cl3 has a singlet form at least 140 kJ/mol lower, in which a new Cl–Si bond has formed, so it may not last.", "The singlet saddle mixes spins (⟨S²⟩ is 0.36 in ωB97M-V, for 0), so one determinant describes it poorly, and nothing was projected out.", "DFT didn't confirm the potential's lowest saddle for a stage of the singlet path, so the one given is from its next, which was up to 39 kJ/mol higher.", "A complex didn't converge in PW6B95-D3(BJ).", "The rate is the triplet path's, which the products in their lowest spins can reach only by a change of spin. That crossing wasn't calculated, and can make it far slower, unless they can first form in that spin at little cost."]}, "run_times": ["search over shapes, conformers and spins, with the learned potential OrbMol-v2, 3 runs (4 to 9 atoms): 13 to 39 s each on 4 vCPUs (Intel Xeon).", "ωB97X-D3(BJ) relaxations and vibrations, and single points in four functionals, in PySCF, 3 runs (4 to 9 atoms): 271 to 2,136 s each on 16 vCPUs (AMD EPYC).", "ωB97X-D3(BJ) relaxations and vibrations, and single points in four functionals, in PySCF (5 atoms): 24 s on 4 vCPUs (AMD EPYC).", "search for a reaction's path, with the learned potential OrbMol-v2, 3 runs (9 atoms): 170 to 271 s each on 16 vCPUs (AMD EPYC).", "ωB97X-D3(BJ) saddle search and vibrations, and single points in four functionals, in PySCF, 2 runs (9 atoms): 2,767 to 2,799 s each on 8 vCPUs (AMD EPYC).", "CCSD(T) in a triple-zeta basis, and MP2 in that and a quadruple-zeta one, in PySCF, 2 runs (9 atoms): 663 to 934 s each on 16 vCPUs (AMD EPYC, Intel Xeon).", "ωB97X-D3(BJ) single points along a path, in PySCF (9 atoms): 1,237 s on 8 vCPUs (AMD EPYC).", "ωB97X-D3(BJ) relaxation of a complex, its vibrations, and single points in four functionals, in PySCF (9 atoms): 1,658 s on 8 vCPUs (AMD EPYC).", "CCSD(T) in a triple-zeta basis, and MP2 in that and a quadruple-zeta one, in PySCF (4 atoms): 628 s on 8 vCPUs (AMD EPYC).", "CCSD(T) in a triple-zeta basis, and MP2 in that and a quadruple-zeta one, in PySCF (5 atoms): 38 s on 4 vCPUs (AMD EPYC)."]}